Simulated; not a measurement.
{"film": "amorphous InGaZnO₄ (cooled at 270 K/ps)", "defect": "one H in an oxygen vacancy", "series": "Single H atoms in oxygen vacancies in amorphous InGaZnO₄ (cooled at 270 K/ps), from site to site", "method": "Plane-wave PAW DFT in our DFT code, at the one k-point (¼, ¼, ¼) and at the film's own fixed lattice. r²SCAN found the structures, with the middle of a smooth cutoff at 330 eV in the searches and then at 540 eV. HSE06, DD-PBE0 and HISS are single points at those structures, at 510 eV. DD-PBE0 has 1/ε∞ = 0.279 of exact exchange, by the film's calculated ε∞, and HISS is a double range-separated hybrid. An even number of electrons was relaxed without spin, and then tested for a lower magnetic state in r²SCAN, but in the hybrids only at saddles with a narrow gap. \"HSE06, relaxed\" is no single point, but has each structure converged again in HSE06. At each charge DFT relaxed starting structures about the site, and for a full shell that stayed there a learned potential proposed more. The lowest form at the site was taken, which needn't be the lowest in the cell. Where hops were searched, it then settled, step by step, into any lower minimum that it reaches with its electrons kept, either over less than 0.2 eV or, if that minimum is no hop away, by a way no higher than its lowest hop. Values are for the settled form unless they say otherwise. Only forms with the H on metal were searched, and a hydroxyl beside trapped electrons may lie lower. Further electrons count as the defect's if a metal within 4.2 Å of the H has a good share of them, so their trap may be a new bond beside it. Some starts at −1 moved metals or an O by 1 to 3 Å to make room for one, and how fast such a form arises is unknown. The learned potential followed up only the first round of those starts, and only where that gave a new or lower form. A hop moves an O or H by over 1.5 Å to another site, or changes what an H is bonded to. It keeps any trapped electrons at every minimum and saddle on its way, and in r²SCAN has a barrier back of at least 0.15 eV. Its barrier is r²SCAN's highest saddle over the start, with no zero-point energy or correction for images. Where it has several, those within 0.1 eV of that one were tested too, and some lower ones, as where its prefactor is large. Its rate adds the waiting time over any of them that lengthens the wait by a quarter or more in some method. An untested one may still be the slowest. A rate is along that one way, and counts no time in any minimum but the start. A hop's end may fall further. A single hop may be undone, so these aren't the activation energies of diffusion. Climbing-image nudged elastic bands (NEBs) ran towards the likeliest neighbouring minima. A saddle was sought at each hump, and any that converged was relaxed down both sides, until saddles, or NEBs with no hump, joined the two ends, or a few rounds had run. The lowest hops found are given, with each sort of end in turn. Rates are from harmonic transition-state theory with quantum modes and no thermal expansion, times Skodje and Truhlar's tunnelling factor for a parabolic barrier. A prefactor is one saddle's rate divided by exp(−barrier/kT), so it includes the zero-point energy, which the barrier leaves out. Every method's rate has r²SCAN's prefactor, in which any other mode within 15 cm⁻¹ of zero counts as 15. The modes are the whole cell's, at the lower cutoff. Structures and charges are r²SCAN's. In, Ga and Zn count as bonded to O within 2.65, 2.35 and 2.5 Å, and to H within 2.45, 2.2 and 2.25. A bond to O is broken or made if it passes that by 0.15 Å on both sides. Coordinates are in Å from the O, the vacant site, the H or the middle of two H.", "film's_making": "The film is modelled by 8 cubic, periodic and stoichiometric cells of 168 atoms, with no surface and no hydrogen of their own. A learned potential cooled each from a melt, at 270 K/ps from 1,900 to 700 K, at no pressure. r²SCAN relaxed the cells to zero pressure, though a cube keeps a shear stress of about 1 GPa, and aged them: it put a vacancy (neutral, and +2) or a proton at each O, or a hydride beside each metal atom, relaxed, undid that and relaxed again, and kept any form that was over 0.04 eV lower with no O–O or metal–metal bond. A wider search can still find lower ones. A sputtered or ALD film isn't made so, and its structure may differ.", "known_errors": "At 34 sites r²SCAN's search was repeated with twice the effort and another seed. Of their 50 lowest barriers, 37 stayed within 0.05 eV. The rest moved by a median of 24%, and three several-fold, mostly as the defect began in another form. At the full cutoff and with opposite finite differences, 12 hops' r²SCAN prefactors moved by 0.08 of a decade (root mean square; 20%), but the harmonic approximation itself wasn't tested. Converged again in cells eight times as large, in r²SCAN at the lower cutoff, 61 barriers moved by 0.10 eV (root mean square; 12% of their mean), and most where the defect rearranges the film widely. Nine more had saddles whose filled level lay over r²SCAN's conduction edge or within 0.3 eV of it, and at least four of those ionised. Even with their electrons kept at the defect, the nine fell by 25% on average (17% in HSE06 at those structures), and two by over 75%. At the same structures, 31 r²SCAN barriers differed in VASP by 0.05 eV (root mean square; 6%). Against the RPA at the same structures, 36 barriers of defects with H were on average 12% lower in r²SCAN, and 7 to 8% in HSE06 and DD-PBE0, while HISS's scattered by 12%. For 24 of bare vacancies, the root mean square difference was 5% in HSE06 and DD-PBE0, 10% in r²SCAN and 14% in HISS.", "lab_check": "We found no measured barrier or rate that is known to be this defect's, so these values are unchecked. Models of films' anneals and transistors' drift that were built on like calculations have missed their tests against measurements.", "cell": {"atoms": "In24 Ga24 Zn24 O96", "side_Å": 13.05, "film's_density_g/cm³": 5.75}, "site": "cell 2, site 133 (InGaZn2), an O that was chosen at random, apart from its cell's others", "charges": [{"charge": "+1", "start": {"vacant_O_site_in_the_perfect_film,_which_isn't_the_chosen_one": {"its_metals_(and_how_many_O_each_has)": "Zn at 1.89 Å (4 O), Zn at 1.97 Å (5 O), In at 2.09 Å (6 O)", "Bader_charge_e": -1.25, "electron's_potential_energy_over_the_mean_at_O_eV": 0.51}, "hydrogen_is": "H on metal", "hydrogen": [{"nearest_O_Å": 2.479, "its_metals": "Zn at 1.65 Å (3 O), Ga at 1.80 Å (4 O)", "Bader_charge_e": -0.46}]}, "search": "72 relaxations at neighbouring places, 50 NEBs and 57 saddles", "ionising": "It can give electrons to the conduction band, as it becomes a hydroxyl. In r²SCAN the lowest such way found has its top 1.36 eV over the start. That is only an upper bound, and has no rate, since the band lies well over its true edge at this k-point.", "hops": [{"hop": "H moves among the metals", "saddles_on_the_way": 2, "H_moves_Å": [1.59], "film's_change": {"furthest_move": "O by 1.45 Å", "move_over_0.5_Å": "4 O, 3 Zn and 1 Ga", "bonds_broken": "2 In–O and 2 Zn–O", "bonds_made": "1 In–O, 1 Ga–O and 4 Zn–O"}, "saddle": {"its_unstable_mode_moves_most": "O", "hydrogen": [{"nearest_O_Å": 2.318, "its_metals": "Ga at 1.80 Å (4 O), Zn at 1.81 Å (4 O)", "Bader_charge_e": -0.48}], "moving_O's_metals": "Ga at 1.85 Å (4 O), In at 2.13 Å (5 O), Zn at 2.29 Å (4 O)", "atoms_within_3.5_Å_of_the_moving_O_xyz": "O 0.00 0.00 0.00; Ga -1.58 -0.79 -0.56; In 0.48 1.90 -0.83; Zn -1.09 0.83 1.84; H -2.04 -0.56 1.16; O 2.09 0.70 -1.53; In 1.19 -1.05 -2.33; Zn 0.34 -2.64 0.94; O -0.31 2.59 1.08; O -0.90 -1.43 -2.35; O -1.24 -2.61 -0.17; Zn 3.03 0.12 0.10; O -3.04 0.23 -1.10; O -0.95 1.97 -2.43; O 1.33 -2.04 2.44", "imaginary_wavenumber_cm⁻¹": 156}, "end": {"hydrogen_is": "H on metal", "hydrogen": [{"nearest_O_Å": 2.376, "its_metals": "Ga at 1.65 Å (4 O), In at 2.20 Å (6 O)", "Bader_charge_e": -0.47}]}, "end_over_the_start_eV": {"r²SCAN": 0.39, "HSE06": 0.41, "DD-PBE0": 0.43, "HISS": 0.56, "HSE06, relaxed": 0.39}, "barrier_eV": {"r²SCAN": 0.8, "HSE06": 0.89, "DD-PBE0": 0.94, "HISS": 1.18, "HSE06, relaxed": 0.89}, "barrier's_range_across_methods": {"eV": 0.38, "percent_of_their_mean": 40}, "zero-point_change_eV": -0.07, "rates": {"100 °C": {"prefactor_THz": 22.0, "log10_of_the_rate_per_second": {"r²SCAN": 2.6, "HSE06": 1.3, "DD-PBE0": 0.7, "HISS": -2.6, "HSE06, relaxed": 1.3}, "range_in_decades": 5.1, "H's_rate_over_D's": 1.1}, "250 °C": {"prefactor_THz": 15.0, "log10_of_the_rate_per_second": {"r²SCAN": 5.5, "HSE06": 4.6, "DD-PBE0": 4.2, "HISS": 1.8, "HSE06, relaxed": 4.6}, "range_in_decades": 3.7, "H's_rate_over_D's": 1.1}, "400 °C": {"prefactor_THz": 13.0, "log10_of_the_rate_per_second": {"r²SCAN": 7.1, "HSE06": 6.4, "DD-PBE0": 6.1, "HISS": 4.3, "HSE06, relaxed": 6.4}, "range_in_decades": 2.8, "H's_rate_over_D's": 1.1}}}, {"hop": "from H on metal to a hydroxyl", "saddles_on_the_way": 2, "H_moves_Å": [2.27], "film's_change": {"furthest_move": "O by 1.05 Å", "move_over_0.5_Å": "4 O, 3 Zn, 1 In and 1 Ga", "bonds_broken": "3 In–O and 2 Ga–O", "bonds_made": "2 In–O, 1 Ga–O and 2 Zn–O"}, "saddle": {"its_unstable_mode_moves_most": "H", "hydrogen": [{"nearest_O_Å": 1.389, "next_O_Å": 2.65, "between_those_O_Å": 2.91, "nearest_O's_metals": "Zn at 1.94 Å (4 O), Zn at 1.97 Å (4 O), In at 2.14 Å (5 O)", "its_metals": "Ga at 1.81 Å (3 O), Zn at 2.03 Å (3 O)", "Bader_charge_e": -0.04}], "atoms_within_3.5_Å_of_the_moving_H_xyz": "H 0.00 0.00 0.00; O 1.19 -0.53 -0.48; Ga -1.50 -0.68 -0.76; Zn -1.08 0.95 1.44; Zn 0.88 -2.19 0.47; O -0.99 -2.44 -0.24; O -0.22 2.63 0.68; In 0.48 2.50 -1.40; O -0.87 -1.29 -2.50; Zn 2.92 0.39 -0.28; In 1.26 -0.68 -2.62; O 0.27 0.84 3.04; O 2.13 1.35 -2.04; O -3.12 0.07 -1.05; O -1.07 1.84 -2.67; O 1.50 -2.10 2.33", "imaginary_wavenumber_cm⁻¹": 1284}, "end": {"hydrogen_is": "a hydroxyl", "hydrogen": [{"nearest_O_Å": 0.983, "next_O_Å": 2.66, "between_those_O_Å": 2.64, "nearest_O's_metals": "Zn at 1.99 Å (5 O), Zn at 2.05 Å (4 O), In at 2.22 Å (5 O)", "Bader_charge_e": 0.5}], "trapped_electrons": {"of_the_highest_filled_level": "Ga with 3 O has 17% (and gains 0.71 e), Zn with 3 O has 15% (and gains 0.36 e)", "closest_of_those_metals": "Ga–Zn at 2.65 Å, against 3.37 in the perfect film"}}, "end_over_the_start_eV": {"r²SCAN": 0.36, "HSE06": 0.25, "DD-PBE0": 0.27, "HISS": 0.37, "HSE06, relaxed": 0.23}, "barrier_eV": {"r²SCAN": 0.99, "HSE06": 0.95, "DD-PBE0": 0.98, "HISS": 1.03, "HSE06, relaxed": 0.94}, "barrier's_range_across_methods": {"eV": 0.09, "percent_of_their_mean": 9}, "zero-point_change_eV": -0.04, "rates": {"100 °C": {"prefactor_THz": 100.0, "log10_of_the_rate_per_second": {"r²SCAN": 0.6, "HSE06": 1.1, "DD-PBE0": 0.8, "HISS": 0.1, "HSE06, relaxed": 1.3}, "range_in_decades": 1.2, "H's_rate_over_D's": 4.0}, "250 °C": {"prefactor_THz": 37.0, "log10_of_the_rate_per_second": {"r²SCAN": 4.0, "HSE06": 4.4, "DD-PBE0": 4.1, "HISS": 3.6, "HSE06, relaxed": 4.5}, "range_in_decades": 0.8, "H's_rate_over_D's": 2.2}, "400 °C": {"prefactor_THz": 26.0, "log10_of_the_rate_per_second": {"r²SCAN": 6.0, "HSE06": 6.3, "DD-PBE0": 6.1, "HISS": 5.7, "HSE06, relaxed": 6.4}, "range_in_decades": 0.7, "H's_rate_over_D's": 1.8}}}, {"hop": "from H on metal to a hydroxyl", "saddles_on_the_way": 2, "H_moves_Å": [3.73], "film's_change": {"furthest_move": "Zn by 1.11 Å", "move_over_0.5_Å": "1 Zn, 2 O and 1 In", "bonds_broken": "1 In–O, 1 Ga–O and 1 Zn–O", "bonds_made": "2 Zn–O"}, "saddle": {"its_unstable_mode_moves_most": "H", "hydrogen": [{"nearest_O_Å": 1.431, "next_O_Å": 2.65, "between_those_O_Å": 3.37, "nearest_O's_metals": "Ga at 1.85 Å (4 O), In at 2.18 Å (6 O), In at 2.57 Å (6 O)", "its_metals": "Ga at 1.82 Å (3 O), In at 2.11 Å (5 O)", "Bader_charge_e": -0.08}], "atoms_within_3.5_Å_of_the_moving_H_xyz": "H 0.00 0.00 0.00; O -0.27 0.88 -1.09; Ga -0.50 -1.64 0.60; In 1.73 0.66 1.02; Ga -2.08 1.18 -0.91; O -2.28 -1.20 0.63; O 0.09 -2.49 -1.02; O 2.16 -1.64 1.19; O -2.32 1.64 0.88; O 2.94 0.18 -0.59; In 2.25 -1.80 -0.94; O 0.56 1.52 2.63; In 0.44 0.35 -3.09", "imaginary_wavenumber_cm⁻¹": 1258}, "end": {"hydrogen_is": "a hydroxyl", "hydrogen": [{"nearest_O_Å": 0.974, "next_O_Å": 2.71, "between_those_O_Å": 3.31, "nearest_O's_metals": "Ga at 1.88 Å (4 O), In at 2.23 Å (6 O), In at 2.51 Å (6 O)", "Bader_charge_e": 0.52}], "trapped_electrons": {"of_the_highest_filled_level": "Ga with 3 O has 19% (and gains 0.67 e), In with 5 O has 9% (and gains 0.39 e)", "closest_of_those_metals": "Ga–In at 3.02 Å, against 3.42 in the perfect film"}}, "end_over_the_start_eV": {"r²SCAN": 0.75, "HSE06": 0.58, "DD-PBE0": 0.59, "HISS": 0.6}, "barrier_eV": {"r²SCAN": 1.51, "HSE06": 1.46, "DD-PBE0": 1.49, "HISS": 1.57, "HSE06, relaxed": 1.45}, "barrier's_range_across_methods": {"eV": 0.12, "percent_of_their_mean": 8}, "zero-point_change_eV": -0.04, "rates": {"100 °C": {"prefactor_THz": 75.0, "log10_of_the_rate_per_second": {"r²SCAN": -6.5, "HSE06": -5.8, "DD-PBE0": -6.3, "HISS": -7.4, "HSE06, relaxed": -5.8}, "range_in_decades": 1.6, "H's_rate_over_D's": 3.9}, "250 °C": {"prefactor_THz": 30.0, "log10_of_the_rate_per_second": {"r²SCAN": -1.1, "HSE06": -0.6, "DD-PBE0": -0.9, "HISS": -1.7, "HSE06, relaxed": -0.5}, "range_in_decades": 1.2, "H's_rate_over_D's": 2.2}, "400 °C": {"prefactor_THz": 21.0, "log10_of_the_rate_per_second": {"r²SCAN": 2.0, "HSE06": 2.4, "DD-PBE0": 2.2, "HISS": 1.5, "HSE06, relaxed": 2.4}, "range_in_decades": 0.9, "H's_rate_over_D's": 1.8}}, "notes": ["At the end, relaxing in HSE06 led to another structure, with a move of 0.8 Å, so that has no value."]}]}], "note_on_the_runs": "A run of rough relaxations has up to four, with the time of all and the steps of the longest.", "run_times": ["rough r²SCAN relaxations of a search, in our DFT code, 18 runs (168 atoms): 280 to 603 s each on 8 vCPUs (AMD EPYC, Intel Xeon).", "rough r²SCAN bands, with their saddles and descents, in our DFT code, 50 runs (168 atoms): 154 to 2,162 s each on 8 vCPUs (AMD EPYC).", "r²SCAN saddle search and single point, in our DFT code, 4 runs (168 atoms): 278 to 522 s each on 8 vCPUs (AMD EPYC).", "single points in HSE06, DD-PBE0, HISS, with the search for lower states, in our DFT code, 6 runs (168 atoms): 41 to 55 s each on one H200.", "HSE06 saddle search and single point, in our DFT code, 3 runs (168 atoms): 32 to 38 s each on one H200.", "r²SCAN relaxation and single point, in our DFT code, 3 runs (168 atoms): 276 to 325 s each on 8 vCPUs (AMD EPYC).", "HSE06 relaxation and single point, in our DFT code, 3 runs (168 atoms): 25 to 49 s each on one H200.", "the whole cell's rough r²SCAN force constants, by finite differences, in our DFT code, 4 runs (168 atoms): 169 to 197 s each on one H200."]}